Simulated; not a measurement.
{"reaction": "Mo(N(CH3)2)4 + BH3 → MoH(N(CH3)2)3 + BH2N(CH3)2", "what": "Exchange of ligands in the gas: N(CH3)2 on Mo changes places with H on the B of BH3.", "about": "One reaction of two uncharged molecules in the gas. The first is a precursor for atomic layer or chemical vapour deposition, a fragment of one or the product of its earlier exchanges, and the other a co-reactant, etchant, by-product or radical that it may meet. Such reactions run where doses overlap, and are only analogues of those on a surface. The reaction was listed by rule, so the same pair may react faster in another way, and its molecules may never have been made. Each is taken as a monomer, though some, such as BH3 and many of Al's, dimerise. Formulas show which atoms are joined, and no multiple bonds.", "method": {"program": "PySCF 2.15.1, in Gaussian basis sets with density fitting. Elements beyond Kr have scalar-relativistic core potentials, and lighter ones no relativity.", "search": "The learned potential OrbMol-v2 searched each molecule's shapes, conformers and spins. It sought the path from random guesses with the bonds half made, and by drawing the free molecules together, and followed each saddle down on both sides. Isomers of one complex are taken to interconvert freely.", "structures": "The lowest few forms of each molecule and the lowest path's saddles were relaxed in ωB97X-D3(BJ), in def2-TZVP with def2-SVP on C and H. So were that path's intermediates, and the reactants' complex and the deepest one where the potential binds them by over 34 kJ/mol, in one whole spin. That functional also gave the harmonic vibrations (by finite differences), the dipoles, the Mayer bond orders and the Hirshfeld charges, whose free atoms are spherical, spin-restricted Hartree–Fock ones. A structure that is marked as repeated is ωB97X-V's instead, as are its vibrations.", "energies": "Single points on those structures in def2-TZVPD, with no counterpoise correction. ωB97M-V is the main method, and each molecule has the spin that is lowest in it. Open shells are unrestricted, and so is a singlet saddle, pair's complex or molecule with a partly filled d shell, where ωB97X-D3(BJ) finds that lower. Those states were tested for stability only in that functional, from which the others start. The d⁰ molecules of Cr, Ru and Os were tested too, unless a doubt says otherwise, but are taken as open shells only where all four functionals prefer that by 8 kJ/mol or more, since exact exchange favours it. Other singlet molecules are restricted and untested. r²SCAN has no exact exchange, and usually puts barriers too low. Spin–orbit coupling is left out, but for the levels of free O, OH and halogen atoms, which are from separate first-order PBE0 runs in our DFT code.", "thermal_terms": "Ideal gases at 1 bar, of rigid rotors with unscaled harmonic vibrations, each in one conformer. The entropy of modes under about 100 cm⁻¹ is damped by Grimme's formula. All the methods share these terms.", "rates": "Transition-state theory from the free reactants over each saddle, with Eckart's tunnelling. That is in series with their meeting, as hard spheres 5 Å across, and with the products' parting, by detailed balance with such a meeting (or for a single product, with its falling apart at kT/h). They're forward rates, in the limit of high pressure, with any complex in a steady state. An error of 10 kJ/mol changes one eightfold at 300 °C. The shared entropies' error can be tenfold too, and isn't in the spread."}, "known_errors": ["Against measurements on small molecules, ωB97M-V missed three of our five marks. Its reaction enthalpies are off by 7 kJ/mol on average (8%) in 27 cases with no transition metal, which passed, and by 20 (24%) in 14 with one, which missed. Its 16 rates of abstraction are off threefold on average, which passed. Its 12 other rates are off twentyfold, and their changes between like cases by 106%, which missed. The worst are its only two of transition metals: Ti(NMe2)4 with NH3 is ten million times too slow, for no known reason, and Fe(CO)4 with H2, which changes spin, 20,000 times too fast. Its 20 activation energies are off by 7 kJ/mol (42%), which missed. In that order CCSD(T), which lacks that Ti case, is off by 6%, 16%, elevenfold, eightfold and 21%. Four more cases have no calculated rate. Nearly all the rates are of silanes and germanes, and none is of Mo, W, Ru, Rh or Ir, nor of an exchange between centres, a silylation, an addition to an oxo or a transfer of O.", "In 47 random cases with a rate, most of them small, a separate search from other random starts gave one over ten times higher in 1 (2%), by 300,000 times, and over ten times lower in 2.", "DFT refines only the potential's lowest saddle for a stage, unless that fails. "], "molecules": {"Mo(N(CH3)2)4": {"spin": "singlet", "reacting_bonds": ["Mo–N 1.93 Å, order 0.96"], "charges_e": ["Mo +0.64"], "dipole_D": 0.0, "symmetry_number": 4}, "BH3": {"spin": "singlet", "reacting_bonds": ["B–H 1.20 Å, order 0.98"], "charges_e": ["B +0.18"], "dipole_D": 0.0, "symmetry_number": 6}, "MoH(N(CH3)2)3": {"spin": "triplet", "other_spins_over_it_kJ_mol": {"singlet": {"ωB97M-V": 5.2, "PW6B95-D3(BJ)": 2.6, "PBE0-D3(BJ)": 12.9, "r²SCAN-D4": 16.4}}, "reacting_bonds": ["Mo–H 1.69 Å, order 0.92"], "charges_e": ["Mo +0.62"], "dipole_D": 2.11, "symmetry_number": 3}, "BH2N(CH3)2": {"spin": "singlet", "reacting_bonds": ["B–N 1.39 Å, order 1.45"], "charges_e": ["B +0.10"], "dipole_D": 2.03, "symmetry_number": 2}}, "reaction_enthalpy_at_298_K_kJ_mol": {"ωB97M-V": -89.5, "PW6B95-D3(BJ)": -86.9, "PBE0-D3(BJ)": -95.3, "r²SCAN-D4": -97.6, "range": "10.7 kJ/mol, 12% of their mean size", "signs": "agree"}, "of_which_zero_point_kJ_mol": 5.4, "reaction_entropy_at_298_K_J_mol_K": 52.8, "ωB97M-V_reaction_free_energy_at_1_bar_kJ_mol": {"100 °C": -109.5, "200 °C": -115.1, "300 °C": -120.7, "400 °C": -126.3}, "paths": [{"whole_spin": "singlet", "tries": 124, "path": "The lowest found. A lower one may exist.", "stages": [{"no_barrier": "On the potential the free reactants can fall together into an intermediate with both the old and the new bonds with no barrier. ωB97X-D3(BJ) single points at 18 places on that approach, from +6 to -203 kJ/mol over those molecules in their lowest spins, show none over 4 kJ/mol, though one between two of them wouldn't show, and that functional and basis tend to bind more than ωB97M-V does."}, {"imaginary_mode_cm-1": "58i", "enthalpy_over_the_free_reactants_at_298_K_kJ_mol": {"ωB97M-V": -93.4, "PW6B95-D3(BJ)": -98.3, "PBE0-D3(BJ)": -94.8, "r²SCAN-D4": -93.9, "range": "4.9 kJ/mol, 5% of their mean size", "signs": "agree"}, "of_which_zero_point_kJ_mol": 14.3, "entropy_at_298_K_J_mol_K": -146.9, "parting": ["Mo–N 3.41 Å, order 0.00", "B–H 2.27 Å, order 0.07"], "forming": ["Mo–H 1.71 Å, order 0.92", "B–N 1.40 Å, order 1.32"], "charge_on_the_first_reactants_atoms_e": 0.22, "structure_Å": "Mo 0.00 0.00 0.00; C -3.10 -1.27 -1.94; H -3.31 -1.57 -0.90; H -4.01 -1.48 -2.53; H -2.29 -1.90 -2.32; N -2.73 0.13 -2.03; C -3.77 1.04 -1.59; H -3.39 2.07 -1.59; H -4.65 0.99 -2.26; H -4.12 0.78 -0.57; C -0.77 -2.95 0.22; H -1.41 -3.58 -0.43; H 0.03 -3.60 0.63; H -1.39 -2.59 1.05; N -0.23 -1.83 -0.51; C 0.70 -2.16 -1.57; H 0.19 -2.58 -2.46; H 1.20 -1.23 -1.93; H 1.49 -2.86 -1.24; C 1.97 -0.47 2.15; H 2.55 0.25 2.76; H 2.54 -1.42 2.14; H 1.01 -0.65 2.65; N 1.75 0.04 0.80; C 2.99 0.28 0.10; H 2.78 0.64 -0.92; H 3.61 -0.63 0.03; H 3.59 1.06 0.61; C -0.60 1.96 2.14; H -1.24 2.86 2.02; H 0.43 2.23 1.85; H -0.60 1.68 3.21; N -1.08 0.86 1.31; C -2.43 0.45 1.65; H -3.15 1.29 1.57; H -2.48 0.07 2.69; H -2.76 -0.35 0.97; B -1.58 0.57 -2.71; H 0.10 1.13 -1.28; H -0.85 -0.24 -3.21; H -1.46 1.75 -2.93"}]}, {"whole_spin": "triplet", "tries": 260, "path": "The lowest found. A lower one may exist.", "stages": [{"no_barrier": "On the potential the free reactants can fall together into an intermediate with both the old and the new bonds with no barrier. ωB97X-D3(BJ) single points at 16 places on that approach, from +59 to -168 kJ/mol over those molecules in their lowest spins, show none over 4 kJ/mol, though one between two of them wouldn't show, and that functional and basis tend to bind more than ωB97M-V does."}, {"saddle_between": "an intermediate with both the old and the new bonds and the products' complex, by descents on the potential, whose saddle is like this one", "imaginary_mode_cm-1": "175i", "enthalpy_over_the_free_reactants_at_298_K_kJ_mol": {"ωB97M-V": -86.7, "PW6B95-D3(BJ)": -99.8, "PBE0-D3(BJ)": -111.5, "r²SCAN-D4": -113.9, "range": "27.2 kJ/mol, 26% of their mean size", "signs": "agree"}, "of_which_zero_point_kJ_mol": 16.4, "entropy_at_298_K_J_mol_K": -139.2, "parting": ["Mo–N 3.05 Å, order 0.05", "B–H 1.36 Å, order 0.56"], "forming": ["Mo–H 1.85 Å, order 0.38", "B–N 1.47 Å, order 1.04"], "other_bonds_between_the_two": ["Mo–B 2.38 Å, order 0.36", "Mo–H 2.10 Å, order 0.20"], "charge_on_the_first_reactants_atoms_e": 0.23, "spin_on_them": 1.91, "structure_Å": "Mo 0.00 0.00 0.00; C 0.18 -0.88 2.85; H -0.39 -0.26 3.58; H -0.51 -1.63 2.43; H 0.97 -1.42 3.41; N 0.75 -0.06 1.79; C 1.69 0.92 2.31; H 1.21 1.61 3.02; H 2.52 0.42 2.85; H 2.13 1.51 1.49; C 2.95 -0.06 -0.76; H 3.65 0.81 -0.76; H 3.32 -0.78 -1.52; H 3.00 -0.54 0.22; N 1.60 0.37 -1.06; C 1.48 0.96 -2.38; H 0.45 1.30 -2.56; H 2.15 1.84 -2.48; H 1.74 0.24 -3.18; C -0.47 -4.05 -0.15; H 0.18 -4.08 0.75; H -0.30 -4.98 -0.71; H -1.52 -4.06 0.20; N -0.24 -2.88 -0.96; C 1.03 -2.87 -1.63; H 1.89 -2.85 -0.93; H 1.16 -3.78 -2.25; H 1.11 -2.00 -2.29; C -2.60 1.40 -0.62; H -2.69 2.07 -1.50; H -2.85 0.38 -0.94; H -3.36 1.72 0.12; N -1.27 1.45 -0.05; C -0.90 2.77 0.43; H -0.92 3.51 -0.39; H -1.60 3.12 1.21; H 0.11 2.76 0.86; B -1.24 -1.80 -0.96; H -1.36 -1.22 0.27; H -2.41 -2.08 -1.13; H -0.89 -0.84 -1.71"}]}], "rates": {"whole_spin": "singlet", "°C": [100, 200, 300, 400], "log10_rate_constant_cm3_per_molecule_and_s": {"ωB97M-V": [-9.2, -9.2, -9.1, -9.1], "PW6B95-D3(BJ)": [-9.2, -9.2, -9.1, -9.1], "PBE0-D3(BJ)": [-9.2, -9.2, -9.1, -9.1], "r²SCAN-D4": [-9.2, -9.2, -9.1, -9.1], "range": [0.0, 0.0, 0.0, 0.0]}, "ωB97M-V_log10_chance_per_collision": [0.0, 0.0, 0.0, 0.0], "ωB97M-V_limited_at_300_°C_by": "the reactants' meeting, so this is only a ceiling, and the need to line up can make the real rate far lower", "ωB97M-V_tunnelling_factor_at_the_highest_saddle": [1.0, 1.0, 1.0, 1.0]}, "doubts": ["Some of these results are doubtful; see the notes after them."], "notes_on_the_results": {"doubts": ["The rate is the singlet path's, which the products in their lowest spins can reach only by a change of spin. That crossing wasn't calculated, and can make it far slower, unless they can first form in that spin at little cost.", "Its highest saddle lies below the free reactants in electronic energy, where transition-state theory overstates the rate."]}, "run_times": ["search over shapes, conformers and spins, with the learned potential OrbMol-v2, 2 runs (29 to 37 atoms): 200 to 236 s each on 16 vCPUs (AMD EPYC).", "ωB97X-D3(BJ) relaxations and vibrations, and single points in four functionals, in PySCF, 2 runs (29 to 37 atoms): 5,062 to 9,004 s each on 16 vCPUs (AMD EPYC).", "search over shapes, conformers and spins, with the learned potential OrbMol-v2, 2 runs (4 to 12 atoms): 12 to 28 s each on 4 vCPUs (AMD EPYC).", "ωB97X-D3(BJ) relaxations and vibrations, and single points in four functionals, in PySCF, 2 runs (4 to 12 atoms): 14 to 255 s each on 4 vCPUs (AMD EPYC).", "search for a reaction's path, with the learned potential OrbMol-v2, 3 runs (41 atoms): 2,395 to 3,763 s each on 16 vCPUs (AMD EPYC).", "ωB97X-D3(BJ) single points along a path, in PySCF, 2 runs (41 atoms): 1,903 to 3,939 s each on 32 vCPUs (AMD EPYC).", "ωB97X-D3(BJ) saddle search and vibrations, and single points in four functionals, in PySCF, 2 runs (41 atoms): 6,619 to 6,801 s each on 32 vCPUs (AMD EPYC).", "ωB97X-D3(BJ) relaxation of a complex, its vibrations, and single points in four functionals, in PySCF, 2 runs (41 atoms): 5,327 to 9,521 s each on 32 vCPUs (AMD EPYC).", "ωB97X-V relaxation of a complex, its vibrations, and single points in four functionals, in PySCF, 2 runs (41 atoms): 11,569 to 11,822 s each on 32 vCPUs (AMD EPYC)."]}